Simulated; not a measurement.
{"formula": "TiV2S4", "space_group": "C2/m", "property": "plasma frequency and Fermi velocity", "method": {"name": "r²SCAN", "program": "The DFT code and BoltzTraP2 26.3.1", "known_error": "In our tests on 28 metals, its plasma frequencies missed the measured ones by 13% in the median and were mostly too high, most of all in the magnets Fe and FeSn, at 1.7 and 2.6 times the measured."}, "notes": ["BoltzTraP2 interpolated the bands from 1334 irreducible k-points. The sums over the Fermi surface are at 300 K, without spin–orbit coupling. The plasma frequency is Drude's, unscreened. All electrons are taken to have one mean free path λ, which isn't calculated. Correlations that make electrons heavier are left out.", "These are the figures of the magnetic order that is given, and can change much with that order.", "The remaining notes are on the crystal's structure and ground state.", "Without a U, r²SCAN can turn an insulating sulfide or selenide with moments into a metal, as r²SCAN did GaV₄S₈ in our tests, though most such metals had no gap in HSE06 either.", "r²SCAN can give a metal moments that are too large, or that the real one lacks, and can choose the wrong order."], "caution": "Some of these results are doubtful; see the notes after them.", "values": {"plasma_frequency_eV": 0.48, "rms_fermi_velocity_1e5_m_per_s": 0.97, "resistivity_times_mean_free_path_1e-16_ohm_m2": 237, "lowest_plasma_frequency_eV": 0.33, "highest_plasma_frequency_eV": 0.55, "resistivity_times_mean_free_path_along_best_axis_1e-16_ohm_m2": 180, "resistivity_times_mean_free_path_along_worst_axis_1e-16_ohm_m2": 394}, "structure": {"cell": {"a": 12.833, "b": 3.506, "c": 6.031, "beta": 118.18}, "sites": [["Ti", "2a", 0, 0, 0], ["V", "4i", 0.2577, 0, 0.2804], ["S", "4i", 0.1204, 0, 0.4514], ["S", "4i", 0.3702, 0, 0.0314]], "relaxed_in": "r²SCAN", "starting_structure": "a guess, made by putting other elements into another crystal's structure, and relaxing or resizing it with learned potentials"}, "ground_state": {"method": "r²SCAN", "program": "dft", "energy_above_hull_meV_per_atom": 33, "magnetic_order": "antiferromagnetic"}, "notes_on_the_results": {"notes": ["The plasma frequency is 0.55 eV at 3° from the normal to the ab plane, 0.52 along b and 0.33 at 3° from a, with a root mean square of 0.48. On their own k-mesh, these sums have 0.16 states per eV and atom at the Fermi level.", "The resistivity times λ is 180 × 10⁻¹⁶ Ω m² normal to the ab plane, 218 along b and 394 along a, with a harmonic mean of 237.", "In this method it has few carriers, whose number rests on a slight overlap of the bands, so these figures are only rough."]}, "run_times": {"this_property": ["r²SCAN single point with band energies, 6 runs (7 atoms, 768 k-points, spin-polarised): from 22 s (bands at 176 k-points) to 32 s (bands at 320 k-points) on 16 vCPUs (AMD EPYC), summing to 2.8 min.", "BoltzTraP2, band interpolation and Boltzmann transport, 3 runs (7 atoms, 8 bands): from 4 s (176 irreducible k-points) to 9 s (1,334 irreducible k-points) on 4 vCPUs (AMD EPYC), summing to 17 s.", "Together these used 46 vCPU-minutes."]}}